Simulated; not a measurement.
{"property": "nucleation of a metal on a surface: a small cluster, flat against heaped", "metal": "Nb", "atoms": 3, "substrate": "bare θ-TaN(0001), ending in Ta", "series": ["Nb clusters on bare θ-TaN(0001), ending in Ta, by the number of atoms", "Clusters of 3 atoms on bare θ-TaN(0001), ending in Ta, by the metal", "Clusters of 3 Nb atoms, by the substrate"], "slab": "The slab was cut from the bulk crystal, with 7 atomic layers, and Ta outermost on both sides. The lowest 3 are held at the bulk's places. Its cell has 84 atoms. θ-TaN has the structure of WC, and isn't the usual hexagonal phase, ε. Barrier films are mostly cubic or amorphous.", "method": "Plane-wave PAW DFT, with a dipole correction, a 3×3 k-mesh and 0.15 eV of Gaussian smearing, from which the energies are extrapolated to none. PBEsol (cutoff 510 eV) chose the structures. r²SCAN+rVV10 (510 eV) and RPBE (510 eV) relaxed those again wherever they give a value, with no wider search. All are on r²SCAN+rVV10's lattice. In the DFT code each final energy had a search for lower electronic states with collinear spins, which doesn't try every magnetic order. There is no spin–orbit, zero-point or thermal term, and no vibrations were calculated. The free atom is in each method's lowest state, which needn't be the real atom's.", "search": "The learned potentials PET-MAD-S v1.6.0 and PET-OMat-S v1.0.0 (with D3) and a third one relaxed 370 random, grown and altered starts, and any that split or came within 4.3 Å of its periodic image was dropped. PBEsol at 450 eV on a 2×2 k-mesh shifted off Γ began to relax 10 of their low structures, and went on with 5, of which 2 had the full settings. A potential also chose some of the relaxations' steps, but every structure here ends on DFT's own forces (at most 0.06 eV/Å, or 0.08 in the other relaxed methods).", "definitions": "A cluster is heaped if an atom sits on top of others, or stands over 1.2 Å above one and clearly further from the slab, so an upright one counts. Any other is called flat, and can be tilted, puckered or even three-dimensional. Either may be a saddle. One under which a bond of the slab has parted counts apart, as reacted. Reactions, alloying and defects weren't searched for. But for their difference, the energies are of the lower of flat and heaped, and a positive binding is a gain.", "known_errors": "This method missed our own marks against measurements. In r²SCAN+rVV10, dimers' binding on metals had a median error of 47% (0.09 eV; always guessing the measured median gives 34%), too strong in 6 of 14, with the right sign in 10 of 11 changes over 0.1 eV. Lone atoms' binding, nearly all on metals, had a median error of 26% (0.53 eV; always guessing the measured median gives 15%), too strong in 21 of 26, with the right sign in 48 of 62 changes over 0.1 eV. Whether the flat cluster of six is the lower gave the observed wetting in 50 of 59 pairs, and wrongly said 'wets' in 9 and 'does not wet' in 0, while guessing that metals alone are wetted gets 50. No nitride, silica or passivated face was among these. A search of twice the effort from another seed, on 25 random pairs of this sort, ended over 0.1 eV lower for 8 of 129 structures and as much higher for 1 (by at most 1.2 eV, or 11% of that one's binding against free atoms). It found 6 forms that the first hadn't, and missed 3. With a denser mesh (and a metal one layer thicker) or a wider sheet, the binding per atom of 12 clusters of four against free atoms moved by at most 0.09 eV (2%). Heaped less flat moved by at most 0.11 eV (10% of its mean size), but for one case whose new search missed the lowest heap, by 2.0 eV.", "doubts": ["Some of these results are doubtful; see the notes after them."], "energies_eV": {"binding per atom, against lone adatoms": {"PBEsol": 0.6, "r²SCAN+rVV10": 0.24, "RPBE": 0.43}, "binding of the last atom, against a lone adatom": {"PBEsol": 0.66, "r²SCAN+rVV10": 0.21, "RPBE": 0.44}, "energy per atom over the bulk metal": {"PBEsol": 0.5, "r²SCAN+rVV10": 0.39, "RPBE": 0.35}, "binding per atom, against free atoms": {"PBEsol": 7.21, "r²SCAN+rVV10": 6.37, "RPBE": 6.04}}, "agreement_on_the_sign": {"binding per atom, against lone adatoms": "all 3 methods agree"}, "forms_not_found": {"heaped": "Of the heaped structures that PBEsol followed, 1 became flat."}, "structures_in_PBEsol": {"surface_cell_ang": [[10.15, 0.0], [-5.07, 8.79]], "flat": {"shape": "planar", "raised_atoms": 0, "distances_between_neighbours_ang": [2.52, 2.52, 3.09], "each_atom's_nearest_in_the_slab_ang": ["Ta 2.67, Ta 2.71, Ta 2.91", "Ta 2.67, Ta 2.71, Ta 2.91", "Ta 2.70, Ta 2.70"], "heights_over_the_clean_slab's_highest_atom_but_H_ang": [2.17, 2.17, 2.23], "largest_move_of_a_slab_atom_but_H_ang": 0.05, "bader_charge_e": -0.08, "atoms'_Hirshfeld_moments_muB": [0.0, 0.0, 0.0], "moment_of_the_cell_muB": 0.0, "work_function_eV": 3.51, "binding_within_the_cluster_lifted_off_and_frozen_eV": 8.09, "binding_of_that_frozen_cluster_to_the_slab_eV": 13.53, "distance_to_its_periodic_image_ang": 7.6, "atoms_from_its_middle_ang": ["Nb -1.01 -1.35 -0.02", "Nb 1.67 0.20 -0.02", "Nb -0.66 1.15 0.04"], "nearest_slab_atoms_ang": ["Ta -1.91 -2.60 -2.20", "Ta 3.21 0.35 -2.20", "Ta 0.67 1.82 -2.21", "Ta -1.91 0.33 -2.21", "Ta 0.63 -1.09 -2.17", "Ta -1.91 3.30 -2.16"]}}, "lone_adatom": {"binding_against_the_free_atom_eV": {"PBEsol": 6.6, "r²SCAN+rVV10": 6.14, "RPBE": 5.6}, "in_PBEsol": {"each_atom's_nearest_in_the_slab_ang": ["Ta 2.65, Ta 2.66, Ta 2.66"], "heights_over_the_clean_slab's_highest_atom_but_H_ang": [1.99], "largest_move_of_a_slab_atom_but_H_ang": 0.05, "bader_charge_e": -0.03, "atoms'_Hirshfeld_moments_muB": [0.8], "moment_of_the_cell_muB": 0.9, "work_function_eV": 4.26}}, "free_atom's_unpaired_electrons": {"PBEsol": 5.0, "r²SCAN+rVV10": 5.0, "RPBE": 5.0}, "bulk_metal_cohesive_energy_eV": {"PBEsol": 7.7, "r²SCAN+rVV10": 6.76, "RPBE": 6.39}, "clean_slab_in_PBEsol": {"work_function_eV": 5.13}, "other_runs": "Those of the lone adatom, the clean slab and the other references are in this pair's record of two atoms, and each smaller cluster's in its own.", "notes_on_the_results": {"doubts": ["The program questioned the state or energy of the lone adatom in r²SCAN+rVV10 (unconfirmed_state), the flat cluster in r²SCAN+rVV10 (unconfirmed_state), the free atom in PBEsol (fractionally_occupied_shell) and the clean slab in r²SCAN+rVV10 (lower_energy_magnetic_state, unconfirmed_state).", "The clean slab is magnetic in r²SCAN+rVV10, which may be an artefact, and the energies there include whatever of that magnetism the metal quenches."]}, "run_times": ["relaxations with a learned potential, and not DFT, 3 runs (87 atoms): 1 to 17 s each on one shared H100.", "search for a cluster's structures on the learned potential PET-MAD-S v1.6.0 (87 atoms): 377 s on 8 vCPUs (Intel Xeon).", "search for a cluster's structures on the learned potential PET-OMat-S v1.0.0 (87 atoms): 301 s on 8 vCPUs (Intel Xeon).", "PBEsol points of a first look at a cluster, in the DFT code, 5 runs (87 atoms): 77 to 167 s each on 8 vCPUs (AMD EPYC, AMD EPYC 9755, Intel Xeon).", "PBEsol points of a first look at a cluster (first steps chosen on PET-MAD-S v1.6.0, corrected to them), in the DFT code (87 atoms): 102 s on 8 vCPUs (AMD EPYC 9755).", "PBEsol points of a first look at a cluster (first steps chosen on PET-OMat-S v1.0.0, corrected to them), in the DFT code, 4 runs (87 atoms): 114 to 164 s each on 8 vCPUs (AMD EPYC, AMD EPYC 9755, Intel Xeon).", "PBEsol points that relax a cluster (first steps chosen on PET-MAD-S v1.6.0, corrected to them), in the DFT code (87 atoms): 299 s on 8 vCPUs (AMD EPYC).", "PBEsol points that relax a cluster (first steps chosen on PET-OMat-S v1.0.0, corrected to them), in the DFT code (87 atoms): 502 s on 8 vCPUs (AMD EPYC).", "PBEsol points that relax a cluster, with the search for lower states (first steps chosen on PET-OMat-S v1.0.0, corrected to them), in the DFT code (87 atoms): 1,220 s on 16 vCPUs (Intel Xeon).", "PBEsol points that relax a cluster, with the search for lower states, in the DFT code (87 atoms): 700 s on 16 vCPUs (AMD EPYC).", "r²SCAN+rVV10 points that relax a cluster, with the search for lower states, in the DFT code (87 atoms): 10,919 s on 16 vCPUs (Intel Xeon).", "RPBE points that relax a cluster, with the search for lower states, in the DFT code (87 atoms): 1,776 s on 16 vCPUs (Intel Xeon).", "PBEsol single points of a cluster lifted off its slab, with the search for lower states, in the DFT code (3 atoms): 77 s on 8 vCPUs (Intel Xeon)."]}